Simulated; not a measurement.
{"formula": "TlSbB2O6", "space_group": "Cc", "property": "orbital make-up of the electronic states", "method": {"name": "r²SCAN, with Löwdin's projections of the states", "program": "our DFT code", "known_error": "In our tests on 61 crystals, our DFT code and VASP agreed within 0.05 eV on a centre and 1 point on a share nine times in ten, but another choice of orbitals often changes a share by 10 to 60% of itself, and typically moves a centre by 0.1 eV, or by 0.3 for an early metal's d and 0.7 for a metal's p."}, "notes": ["Our DFT code projects the states on free atoms' orbitals, made orthogonal by Löwdin's method, and our own script averages over energy, so counts and shares are approximate.", "A shell's centre is the mean energy of the middle 80% of its filled states, over all its element's atoms, and its marks are the means around their 10% and 90% points. Its count includes its share of the bonds, so a formally empty shell has one too.", "What a shell has below the lowest energy that is counted, as in the 2s bands of N, O and F, is left out, so its count can be short.", "Energies are from the valence-band top, and states are counted down to −12 eV, or −17 for Tl 6s and Sb 5s. A shell may have gaps between its marks, so its centre is a mean and needn't be a level. Weight in a distant band can pull a mark far out, and the centre too.", "The shares of the highest filled and the lowest empty state are means over any states that are degenerate with them. Those within 0.3 eV can differ, since a flatter band nearby can outweigh that state.", "The rest of the states lies in shells that aren't named, such as most elements' outer s, or in no orbital, as between the atoms.", "These states are calculated without spin–orbit coupling, which would split Sb 5p and Tl 6p.", "The remaining notes are on the crystal's structure and ground state.", "The gap in r²SCAN is typically 20 to 30% too narrow, by our tests."], "values": {"filled_shells": {"Tl 6s": {"electrons_per_atom": 1.9, "centre_eV": -1.83, "lower_mark_eV": -4.7, "upper_mark_eV": -0.1}, "Tl 6p": {"electrons_per_atom": 0.5, "centre_eV": -2.77, "lower_mark_eV": -5.1, "upper_mark_eV": -1.2}, "Sb 5s": {"electrons_per_atom": 0.7, "centre_eV": -9.0, "lower_mark_eV": -10.2, "upper_mark_eV": -4.5}, "Sb 5p": {"electrons_per_atom": 1.1, "centre_eV": -5.61, "lower_mark_eV": -7.7, "upper_mark_eV": -2.2}, "B 2p": {"electrons_per_atom": 1.1, "centre_eV": -5.06, "lower_mark_eV": -7.8, "upper_mark_eV": -2.7}, "O 2p": {"electrons_per_atom": 5.0, "centre_eV": -3.01, "lower_mark_eV": -7.3, "upper_mark_eV": -0.7}}, "shares_within_0.3_eV_of_the_valence_band_top_percent": {"O 2p": 61, "Tl 6s": 35, "Tl 6p": 1, "the rest": 2}, "shares_within_0.3_eV_of_the_conduction_band_bottom_percent": {"Sb 5s": 40, "O 2p": 28, "Tl 6p": 6, "B 2p": 4, "Tl 6s": 1, "Sb 5p": 1, "the rest": 20}, "shares_of_the_highest_filled_state_percent": {"O 2p": 58, "Tl 6s": 40, "the rest": 1}, "shares_of_the_lowest_empty_state_percent": {"Sb 5s": 44, "O 2p": 30, "B 2p": 4, "Tl 6s": 2, "the rest": 19}}, "structure": {"cell": {"a": 11.625, "b": 7.185, "c": 7.426, "beta": 124.56}, "sites": [["Tl", "4a", 0, 0.0099, 0], ["Sb", "4a", 0.0933, 0.4857, 0.8306], ["B", "4a", 0.295, 0.1349, -0.0008], ["B", "4a", 0.3257, 0.2051, 0.5864], ["O", "4a", 0.0942, 0.4172, 0.0854], ["O", "4a", 0.1976, 0.2594, 0.8565], ["O", "4a", 0.2493, 0.0501, 0.4677], ["O", "4a", 0.2697, 0.3783, 0.5309], ["O", "4a", 0.4288, 0.1841, 0.1527], ["O", "4a", 0.4614, 0.1941, 0.7643]], "relaxed_in": "r²SCAN", "starting_structure": "a guess, made by putting other elements into another crystal's structure, and relaxing or resizing it with learned potentials"}, "ground_state": {"method": "r²SCAN", "program": "our DFT code", "energy_above_hull_meV_per_atom": 2, "magnetic_order": "none"}, "run_times": {"this_property": ["Our DFT code, r²SCAN single point with density of states (20 atoms, 5×5×5 k-mesh, 11×11×11 k-mesh for the density of states): 2.5 min on 16 vCPUs (Intel Xeon)."]}}